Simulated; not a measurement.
{"formula": "TaWMn4", "space_group": "P-3m1", "property": "magnetic ground state among collinear orders", "method": {"name": "r²SCAN", "program": "dft", "known_error": "On metals of V to Ni other than oxides and halides in our tests, it told rightly whether a magnet has a net moment or is an antiferromagnet in 82 of 96, made strong magnets' net moments 14% too large on average, and gave moments to 13 of 22 that have no magnetic order. Its competing phases and elements may have used any of our builds. Put on one zero, their energies agreed within 0.13 meV per atom in nine of ten, but about one magnetic run in fifty ended in another state."}, "notes": ["The moments are spins alone, and a site's is that within a sphere whose radius is about 0.4 of its atom's shortest bond.", "A label such as Mn1 counts that element's sites, in the structure's order.", "The values with spin–orbit coupling rest on a further run, with no atom moved and the spins started along c. All the others leave it out.", "Plain r²SCAN's moments in the antiferromagnetic metals that we tested were about right where the measured ones are large, but 1 to 2 μB too high where those are about 2 μB or less. Plain r²SCAN also gives moments, small or large, to many metals that have no magnetic order."], "caution": "Some of these results are doubtful; see the notes after them.", "structure": {"cell": {"a": 4.923, "c": 7.877}, "sites": [["Ta", "2d", "1/3", "2/3", 0.0749], ["W", "2d", "1/3", "2/3", 0.4356], ["Mn", "1a", 0, 0, 0], ["Mn", "1b", 0, 0, 0.5], ["Mn", "6i", 0.1726, 0.8274, 0.7476]], "relaxed_in": "r²SCAN", "starting_structure": "a guess, made by putting other elements into another crystal's structure, and relaxing or resizing it with learned potentials"}, "values": {"magnetic_order": "antiferromagnetic", "kind_of_order_is_decided_in_this_method": true, "net_moment_μB_per_formula_unit": 0.0, "site_moments_μB": {"W": [0.07, -0.07], "Mn1": [2.65, -2.65], "Mn2": [2.49, -2.49], "Mn3": [2.74, -2.74, 2.69, -2.69]}, "with_spin_orbit": {"sizes_of_spin_moments_μB": {"Mn": {"from": 2.5, "to": 2.74}}}, "without_it_on_the_same_k_points": {"sizes_of_spin_moments_μB": {"Mn": {"from": 2.49, "to": 2.74}}}, "list_of_orders": [{"order": "the ground state's order (spins opposed in 2/3 of the Mn3–Mn3 pairs at 2.37 Å and all of the Mn2–Mn3 pairs at 2.44 Å)", "energy_meV_per_magnetic_atom": -60}, {"order": "spins opposed in none of the Mn3–Mn3 pairs at 2.37 Å and all of the Mn2–Mn3 pairs at 2.44 Å", "energy_meV_per_magnetic_atom": 0}, {"order": "spins opposed in 2/3 of the Mn3–Mn3 pairs at 2.37 Å and 2/3 of the Mn2–Mn3 pairs at 2.44 Å", "energy_meV_per_magnetic_atom": 17.0}]}, "ground_state": {"method": "r²SCAN", "program": "dft", "energy_above_hull_meV_per_atom": 59}, "notes_on_the_results": {"notes": ["By their coarse meshes of k-points, the list's energies can be several meV off.", "Spins are opposed in 2/3 of the Mn3–Mn3 pairs at 2.37 Å and in all of the Mn2–Mn3 pairs at 2.44 Å.", "This is the lowest state found from 44 collinear starts. The list's distances and energies, per Mn, are from rougher runs with fewer k-points, on one structure close to the final one. With the two compared states relaxed and with the full k-points, this state lies 96 meV per Mn below the state that parallel spins led to. Some spins of a parallel start turned over by themselves, so there is no relaxed parallel state to compare with. The list leaves out further states, from +31 up.", "By our own fit to the orders' energies, the couplings compete. So a non-collinear order, which this search leaves out, may be lower.", "In its magnetic order, a distortion strains the crystal by up to 0.8% and shifts atoms by up to 0.06 Å, which is averaged out in the structure that is given."]}}